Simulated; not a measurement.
{"formula": "Zr3Mn2Pt", "space_group": "P4/mmm", "property": "plasma frequency and Fermi velocity", "method": {"name": "r²SCAN", "program": "The DFT code and BoltzTraP2 26.3.1", "known_error": "In our tests on 28 metals, its plasma frequencies missed the measured ones by 13% in the median and were mostly too high, most of all in the magnets Fe and FeSn, at 1.7 and 2.6 times the measured."}, "notes": ["BoltzTraP2 interpolated the bands from 648 irreducible k-points. The sums over the Fermi surface are at 300 K, without spin–orbit coupling. The plasma frequency is Drude's, unscreened. All electrons are taken to have one mean free path λ, which isn't calculated. Correlations that make electrons heavier are left out.", "These are the figures of the magnetic order that is given, and can change much with that order.", "The remaining notes are on the crystal's structure and ground state.", "r²SCAN can give a metal moments that are too large, or that the real one lacks, and can choose the wrong order.", "r²SCAN's large moments on Mn made several metals' volumes over 5% too large in our tests."], "structure": {"cell": {"a": 3.304, "c": 10.248}, "sites": [["Zr", "1a", 0, 0, 0], ["Zr", "2g", 0, 0, 0.3352], ["Mn", "2h", 0.5, 0.5, 0.1722], ["Pt", "1d", 0.5, 0.5, 0.5]], "relaxed_in": "r²SCAN", "starting_structure": "a guess, made by putting other elements into a known structure and scaling its cell"}, "values": {"plasma_frequency_eV": 3.75, "rms_fermi_velocity_1e5_m_per_s": 3.18, "resistivity_times_mean_free_path_1e-16_ohm_m2": 11.9, "lowest_plasma_frequency_eV": 1.4, "highest_plasma_frequency_eV": 4.49, "resistivity_times_mean_free_path_along_best_axis_1e-16_ohm_m2": 8.41, "resistivity_times_mean_free_path_along_worst_axis_1e-16_ohm_m2": 71.4}, "ground_state": {"method": "r²SCAN", "program": "dft", "energy_above_hull_meV_per_atom": 133, "magnetic_order": "antiferromagnetic"}, "notes_on_the_results": {"notes": ["The plasma frequency is 4.49 eV in the ab plane and 1.40 along c, with a root mean square of 3.75. On their own k-mesh, these sums have 0.99 states per eV and atom at the Fermi level.", "The resistivity times λ is 8.41 × 10⁻¹⁶ Ω m² in the ab plane and 71.4 along c, with a harmonic mean of 11.9."]}, "run_times": {"this_property": ["r²SCAN single point with band energies, 8 runs (12 atoms, 484 k-points, spin-polarised): from 22 s (bands at 56 k-points) to 46 s (bands at 320 k-points) on 16 vCPUs (AMD EPYC), summing to 4.8 min.", "BoltzTraP2, band interpolation and Boltzmann transport, 4 runs (12 atoms, 24 bands): from 6 s (56 irreducible k-points) to 14 s (648 irreducible k-points) on 4 vCPUs (AMD EPYC), summing to 34 s.", "Together these used 80 vCPU-minutes."]}}